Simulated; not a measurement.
{"material": "Ru2Si", "structure_type": "space group Pnma", "space_group": "Pnma (62)", "method": "Plane-wave PAW DFT, on a perfect, fully ordered crystal. r²SCAN, PBEsol and RPBE each relaxed it at 0 K within its space group, and searched its primitive cell for a lower electronic or magnetic state. Each keeps its own lattice. The main method is r²SCAN, whose lattice and moments any further method takes, with no such search. Spin–orbit coupling is left out unless it's named. The values are thermal means at 295 K over the interpolated bands' Fermi surface, of both spins. ρλ is the resistivity times the mean free path if every state has the same path, and at equal specularity and reflection a lower one usually means that walls and grain boundaries cost less. Its mean is that of the mean conductivity. The ballistic conductance is per area of the named plane. Sheets are counted in the double-zone scheme where the space group sticks bands together. A separate HSE06 run did search for a lower state, and the doubts give its result. These values have no lab check of their own.", "conventional_cell_by_method": {"r²SCAN": {"a_A": 5.2649, "b_A": 4.0054, "c_A": 7.3918}, "PBEsol": {"a_A": 5.2359, "b_A": 3.9928, "c_A": 7.384}, "RPBE": {"a_A": 5.3328, "b_A": 4.0484, "c_A": 7.4769}}, "primitive_cell_in_r²SCAN": {"vectors_A": [[5.2649, 0.0, 0.0], [0.0, 4.0054, 0.0], [0.0, 0.0, 7.3918]], "fractional_sites": [["Si", 0.7996, 0.25, 0.4023], ["Si", 0.2004, 0.75, 0.5977], ["Si", 0.2996, 0.25, 0.0977], ["Si", 0.7004, 0.75, 0.9023], ["Ru", 0.014, 0.75, 0.2877], ["Ru", 0.986, 0.25, 0.7123], ["Ru", 0.514, 0.75, 0.2123], ["Ru", 0.486, 0.25, 0.7877], ["Ru", 0.3331, 0.25, 0.4346], ["Ru", 0.6669, 0.75, 0.5654], ["Ru", 0.8331, 0.25, 0.0654], ["Ru", 0.1669, 0.75, 0.9346]]}, "by_method": {"r²SCAN": {"rho_lambda_1e-16_ohm_m2": {"along a": 15.7, "along b": 9.18, "along c": 14.4, "mean": 12.4}, "ballistic_conductance_1e15_S_m2": {"(001)": 0.544, "(100)": 0.502, "(010)": 0.754, "(110)": 0.655, "(101)": 0.547, "(011)": 0.697, "(111)": 0.636, "mean over all planes": 0.605}, "area_of_both_spins_per_A2": 24.7, "mean_speed_1e5_m_s": 3.36, "states_per_eV_and_atom": 0.72}, "PBEsol": {"rho_lambda_1e-16_ohm_m2": {"along a": 15.2, "along b": 9.47, "along c": 14.2, "mean": 12.4}, "ballistic_conductance_1e15_S_m2": {"(001)": 0.545, "(100)": 0.511, "(010)": 0.735, "(110)": 0.65, "(101)": 0.554, "(011)": 0.684, "(111)": 0.633, "mean over all planes": 0.604}, "area_of_both_spins_per_A2": 24.6, "mean_speed_1e5_m_s": 3.25, "states_per_eV_and_atom": 0.72}, "RPBE": {"rho_lambda_1e-16_ohm_m2": {"along a": 15.7, "along b": 9.44, "along c": 14.6, "mean": 12.6}, "ballistic_conductance_1e15_S_m2": {"(001)": 0.535, "(100)": 0.499, "(010)": 0.736, "(110)": 0.643, "(101)": 0.541, "(011)": 0.68, "(111)": 0.624, "mean over all planes": 0.595}, "area_of_both_spins_per_A2": 24.2, "mean_speed_1e5_m_s": 3.02, "states_per_eV_and_atom": 0.805}, "r²SCAN with spin–orbit coupling": {"rho_lambda_1e-16_ohm_m2": {"along a": 16.7, "along b": 9.24, "along c": 16.6, "mean": 13.1}, "ballistic_conductance_1e15_S_m2": {"(001)": 0.488, "(100)": 0.471, "(010)": 0.732, "(110)": 0.637, "(101)": 0.505, "(011)": 0.67, "(111)": 0.611, "mean over all planes": 0.571}, "area_of_both_spins_per_A2": 23.3, "mean_speed_1e5_m_s": 3.23, "states_per_eV_and_atom": 0.712}, "LAK": {"rho_lambda_1e-16_ohm_m2": {"along a": 16.4, "along b": 9.01, "along c": 14.4, "mean": 12.4}, "ballistic_conductance_1e15_S_m2": {"(001)": 0.541, "(100)": 0.491, "(010)": 0.761, "(110)": 0.656, "(101)": 0.539, "(011)": 0.705, "(111)": 0.637, "mean over all planes": 0.604}, "area_of_both_spins_per_A2": 24.6, "mean_speed_1e5_m_s": 3.42, "states_per_eV_and_atom": 0.723}, "TASK": {"rho_lambda_1e-16_ohm_m2": {"along a": 15.9, "along b": 9.15, "along c": 13.9, "mean": 12.3}, "ballistic_conductance_1e15_S_m2": {"(001)": 0.558, "(100)": 0.499, "(010)": 0.758, "(110)": 0.658, "(101)": 0.552, "(011)": 0.702, "(111)": 0.641, "mean over all planes": 0.611}, "area_of_both_spins_per_A2": 24.9, "mean_speed_1e5_m_s": 3.52, "states_per_eV_and_atom": 0.696}, "HSE06": {"rho_lambda_1e-16_ohm_m2": {"along a": 18.9, "along b": 8.7, "along c": 14.9, "mean": 12.8}, "ballistic_conductance_1e15_S_m2": {"(001)": 0.522, "(100)": 0.44, "(010)": 0.761, "(110)": 0.652, "(101)": 0.5, "(011)": 0.71, "(111)": 0.631, "mean over all planes": 0.588}, "area_of_both_spins_per_A2": 24.0, "mean_speed_1e5_m_s": 4.24, "states_per_eV_and_atom": 0.572}}, "mean_rho_lambda": {"range_across_methods_as_percent_of_their_mean": 6.9, "over_copper's_in_the_same_functional": {"r²SCAN": 1.89, "PBEsol": 1.9, "RPBE": 1.82, "r²SCAN with spin–orbit coupling": 2.0, "LAK": 1.88, "TASK": 1.87, "HSE06": 1.94}}, "sheets_in_r²SCAN_at_0_K_with_at_least_1_percent_of_the_area": [{"copies": 1, "form": "open", "percent_of_the_area": 51.0, "mean_speed_1e5_m_s": 2.98}, {"copies": 1, "form": "open", "percent_of_the_area": 43.0, "mean_speed_1e5_m_s": 4.0}, {"copies": 2, "form": "closed, around holes", "percent_of_the_area": 4.0, "mean_speed_1e5_m_s": 1.93}, {"copies": 2, "form": "closed, around electrons", "percent_of_the_area": 1.2, "mean_speed_1e5_m_s": 2.3}], "percent_of_the_projected_states_within_0.1_eV_of_the_Fermi_level_in_r²SCAN": {"Si s": 1, "Si p": 5, "Si d": 1, "Ru s": 2, "Ru p": 2, "Ru d": 89}, "notes_on_the_results": {"doubts": ["In HSE06 the program warned of a possible lower state, with a gap or unpaired spins, though true metals can get that warning too. A search of the primitive cell found none."]}, "run_times": ["r²SCAN relaxation of the crystal, with a search for lower electronic states, in the DFT code (12 atoms): 151 s on 16 vCPUs (AMD EPYC).", "PBEsol relaxation of the crystal, with a search for lower electronic states, in the DFT code (12 atoms): 90 s on 32 vCPUs (AMD EPYC).", "RPBE relaxation of the crystal, with a search for lower electronic states, in the DFT code (12 atoms): 108 s on 32 vCPUs (AMD EPYC).", "r²SCAN Fermi surface, in the DFT code (12 atoms): 55 s on 16 vCPUs (AMD EPYC).", "PBEsol Fermi surface, in the DFT code (12 atoms): 21 s on 16 vCPUs (AMD EPYC).", "RPBE Fermi surface, in the DFT code (12 atoms): 23 s on 16 vCPUs (AMD EPYC).", "r²SCAN with spin–orbit coupling Fermi surface, in the DFT code (12 atoms): 109 s on 16 vCPUs (AMD EPYC).", "LAK Fermi surface, in the DFT code (12 atoms): 31 s on 16 vCPUs (AMD EPYC).", "TASK Fermi surface, in the DFT code (12 atoms): 39 s on 16 vCPUs (AMD EPYC).", "HSE06 Fermi surface, in the DFT code (12 atoms): 92 s on 16 vCPUs (AMD EPYC).", "HSE06 Fermi surface after a search for lower electronic states, in the DFT code (12 atoms): 390 s on 16 vCPUs (AMD EPYC)."]}